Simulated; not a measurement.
{"material": "Pm-3m HoRh(110) on P4mm PbTiO₃(100)", "family": "metals on semiconductors and insulators", "design": {"substrate": "PbTiO3", "film": "HoRh", "fit": 1}, "method": "One abrupt interface between two stoichiometric slabs in vacuum, at 0 K, with the film strained to the substrate. Indices are on the axes of each space group's standard setting. Each crystal was relaxed beforehand in r²SCAN+rVV10 in VASP. The learned potential PET-MAD ranked its faces and endings, and with D3 chose the arrangement, and but for magnetic metals and some other magnets set the film's thinning and inner displacements and each slab's far face, which DFT holds as they are. r²SCAN+rVV10 in our DFT code (PAW, 480 eV, dipole correction) relaxed up to 6 Å on each side of the interface, and the same atoms of each slab alone, for up to three pairs of endings. The values are those of the pair with the highest work of separation less the cost of its two cuts, which is the potential's less what the bare slabs gain in DFT. Band edges are those of the unstrained bulk crystals in HSE06, plus any spin–orbit shift from r²SCAN in VASP, lined up by the atoms' potentials in each slab's middle, and followed to the interface along any field there.", "check_against_measurements": {"summary": "The barriers were compared with published measurements on 249 pairs, whatever face was measured and with a pair's two barriers related by its measured gap, and were 0.45 eV off for electrons and 0.53 for holes (root mean square), with the largest misses on wide gaps. Their differences between two substrates under one metal beat predicting none, though for electrons only narrowly without the gaps of over 5 eV, but those between two metals on one substrate didn't: they were 0.44 eV off against 0.38, though 70% of those measured at 0.2 eV or more had the right sign. The works were compared with those of 62 pairs, mostly from liquid drops on ceramics or glass and then raised by 28% (the median by which the solid metals' calculated surface energies exceed their liquids' measured surface tensions), and were 0.76 J/m² too high on average, most of all on nitrides, SiC and diamond, and their differences were worse than predicting none (1.04 against 0.54 J/m²). The dipole is unchecked. Where two metals' barriers were calculated to differ by 0.65 eV or more, the measured difference was typically a third of that, so a ranking of metals is the calculation's, and may not hold in real contacts. The 25 electron barriers that were calculated at 0.6 eV or less, with 1.5 eV or more for holes, were 0.5 eV too low on average. About a fifth of the library was added after this comparison: most of its magnets, ordered alloys and semimetals, every crystal of over 24 atoms, and those with Pr, Nd or a noble gas. Eleven electron barriers with those metals, seven of them Cr's, were then 0.77 eV off, or 0.43 without Cr on BN, which was 2.2 eV too low. Three more were stopped unfinished.", "properties": {"electron barrier": {"bar": "missed, with an error in a change of substrate of 0.63 eV, against a bar of 0.40 and 1.31 for predicting no change", "least_change_taken_as_resolved": "0.65 eV"}, "hole barrier": {"bar": "missed, with an error in a change of substrate of 0.80 eV, against a bar of 0.40 and 1.71 for predicting no change", "least_change_taken_as_resolved": "0.8 eV"}}, "failed": {"a barrier's change between two metals on one substrate": "an error of 0.44 eV, against a bar of 0.40 and 0.38 for predicting no change", "work of separation": "an error in a change of 1.04 J/m², against a bar of 0.45 and 0.54 for predicting no change"}}, "known_limit": "Against measurements of liquid metals on crystals with a gap, this method's works of separation did worse than predicting no change. They are those of ideal, clean faces, and can be many times the measured ones, above all on diamond, SiC and nitrides. Where our DFT code holds a lanthanide's 4f shell in the core, it uses pslibrary's PAW files with an added f projector. That projector was set by agreement with VASP, so a repeat in VASP isn't wholly independent.", "warnings": ["The 4f electrons of Ho are held in the core, as for a trivalent atom, by pslibrary's PAW files with an added f projector that was set by agreement with VASP.", "Nothing tests how far the two crystals would react in time, or whether this interface could be grown. Other faces, endings or oxygen contents can give very different values."], "caution": "Some of these results are doubtful; see the notes after them.", "substrate": {"formula": "PbTiO3", "space_group": "P4mm", "lattice_lengths_A": [3.895, 3.895, 4.133], "face": "(100)", "cells_in_the_ending": 1, "outer_planes_before_relaxing": "TiO₂, PbO at 1.9 Å", "on_the_relaxed_bare_face": "each element's outermost atom lies at a depth of 0.0 Å for O, 0.2 Å for Ti and 1.7 Å for Pb", "hse06_gap_eV": 2.86, "r2scan_rvv10_gap_without_spin_orbit_coupling_eV": 2.0, "spin_orbit_coupling_included": true, "bare_ionisation_energy_eV": 6.2, "bare_electron_affinity_eV": 3.34}, "film": {"formula": "HoRh", "space_group": "Pm-3m", "lattice_lengths_A": [3.374, 3.374, 3.374], "face": "(110)", "cells_in_the_ending": 1, "outer_planes_before_relaxing": "HoRh, HoRh at 2.4 Å", "on_the_relaxed_bare_face": "each element's outermost atom lies at a depth of 0.0 Å for Ho and 0.3 Å for Rh", "note": "The lattice lengths are the unstrained crystal's, and the bare levels the strained film's.", "bare_work_function_eV": 3.76}, "fit": "6 cells of HoRh(110) on 6 of PbTiO₃(100), with [1-12] along [001], in 96.6 Å² and 210 atoms; the film is strained by +0.0% and +0.0% in the plane and +0.1% along its normal", "values": {"electron_barrier_eV": 0.25, "hole_barrier_eV": 2.6, "work_of_separation_J_per_m2": 1.91, "shortest_distance_across_A": 2.18, "interface_dipole_eV": 0.17}, "standard_errors": {"electron_barrier_eV": 0.2, "hole_barrier_eV": 0.2, "interface_dipole_eV": 0.2}, "definitions": {"electron_barrier_eV": "The substrate's conduction edge less the Fermi level.", "hole_barrier_eV": "The Fermi level less the substrate's valence edge.", "work_of_separation_J_per_m2": "The energy to part the interface into two relaxed slabs, with the film still strained.", "shortest_distance_across_A": "The shortest distance between an atom of the substrate and one of the film.", "interface_dipole_eV": "How far joining raises the film's levels against the substrate's, from where a common vacuum level puts them.", "standard_errors": "Rough allowances for tied endings, a field in a slab, charge in r²SCAN's bands or a semimetal's gap on the k-mesh. They aren't statistical, and leave out the method's own error."}, "search": ["the learned potential PET-MAD, with D3's dispersion, relaxed 32 placings of 2 pairs of endings, and has a work of separation of 1.87 J/m² for this one", "PbTiO₃ ends, before relaxing and in one cell of its face, in TiO₂, PbO at 1.9 Å", "HoRh ends, before relaxing and in one cell of its face, in HoRh, HoRh at 2.4 Å", "the potential has no spin, and was given Y in place of Ho"], "other_endings": ["in the same DFT with PbTiO₃ ending in PbO, TiO₂ at 1.9 Å, which ranks 0.63 J/m² behind: electron barrier 0.63 eV, hole barrier 2.22 eV, dipole +0.85 eV and work of separation 1.30 J/m², with a bare ionisation energy of 5.13 eV for PbTiO₃ and Ho–O nearest across (its joined cell's furthest atom, of Pb, moved 0.57 Å)"], "bonding": "shortest distance across 2.18 Å (Ho–O, the film's atom first); contacts within 1.17 times their covalent radii and 0.7 Å of both atoms' shortest: Ho–O 10.4 per nm² at 2.18–2.47 Å, Rh–O 3.1 per nm² at 2.21–2.31 Å, Rh–Ti 3.1 per nm² at 2.60–2.85 Å, Ho–Ti 3.1 per nm² at 2.91–2.98 Å", "structure": {"cell_A": [[0.0, 8.266, 0.0], [-11.686, 0.0, 0.0], [0.0, 0.0, 43.2]], "symbols": "Pb O Ti O O Pb O Ti O O Pb O Ti O O Pb O Ti O O Pb O Ti O O Pb O Ti O O Pb O Ti O O Pb O Ti O O Pb O Ti O O Pb O Ti O O Pb O Ti O O Pb O Ti O O Pb O Ti O O Pb O Ti O O Pb O Ti O O Pb O Ti O O Pb O Ti O O Pb O Ti O O Pb O Ti O O Pb O Ti O O Pb O Ti O O Pb O Ti O O Pb O Ti O O Pb O Ti O O Pb O Ti O O Pb O Ti O O Pb O Ti O O Pb O Ti O O Pb O Ti O O Pb O Ti O O Ho Rh Ho Rh Ho Rh Ho Rh Ho Rh Ho Rh Ho Rh Ho Rh Ho Rh Ho Rh Ho Rh Ho Rh Ho Rh Ho Rh Ho Rh Ho Rh Ho Rh Ho Rh Ho Rh Ho Rh Ho Rh Ho Rh Ho Rh Ho Rh Ho Rh Ho Rh Ho Rh Ho Rh Ho Rh Ho Rh", "substrate_atoms": 150, "positions_from_the_learned_potential_A": [[-7.78, 8.09, 6.8], [-5.85, 2.58, 6.79], [-5.84, 2.21, 8.64], [-5.85, 0.44, 8.65], [-7.79, 2.58, 8.67], [-7.78, 8.25, 10.67], [-5.85, 2.56, 10.64], [-5.84, 2.23, 12.58], [-5.84, 0.44, 12.58], [-7.79, 2.54, 12.58], [-7.79, 0.02, 14.52], [-5.84, 2.54, 14.52], [-5.84, 2.23, 16.47], [-5.84, 0.44, 16.47], [-7.79, 2.54, 16.47], [-7.79, 0.02, 18.42], [-5.84, 2.54, 18.42], [-5.81, 2.19, 20.3], [-5.83, 0.42, 20.39], [-7.78, 2.55, 20.4], [-7.69, 0.02, 22.62], [-5.77, 2.54, 22.24], [-5.65, 2.37, 24.06], [-5.68, 0.55, 24.35], [-7.6, 2.56, 24.38], [-7.78, 3.96, 6.8], [-5.85, 6.71, 6.79], [-5.84, 6.35, 8.64], [-5.85, 4.57, 8.65], [-7.79, 6.71, 8.67], [-7.78, 4.12, 10.67], [-5.85, 6.69, 10.64], [-5.84, 6.36, 12.58], [-5.84, 4.58, 12.58], [-7.79, 6.68, 12.58], [-7.79, 4.15, 14.52], [-5.84, 6.68, 14.52], [-5.84, 6.36, 16.47], [-5.84, 4.58, 16.47], [-7.79, 6.68, 16.47], [-7.79, 4.15, 18.42], [-5.84, 6.68, 18.42], [-5.87, 6.42, 20.35], [-5.85, 4.61, 20.43], [-7.8, 6.66, 20.39], [-7.67, 4.26, 22.14], [-5.93, 6.68, 22.41], [-5.82, 6.2, 24.48], [-5.95, 4.43, 24.32], [-8.0, 6.6, 24.49], [-3.89, 8.09, 6.8], [-1.95, 2.58, 6.79], [-1.94, 2.21, 8.64], [-1.95, 0.44, 8.65], [-3.9, 2.58, 8.67], [-3.89, 8.25, 10.67], [-1.95, 2.56, 10.64], [-1.95, 2.23, 12.58], [-1.95, 0.44, 12.58], [-3.9, 2.54, 12.58], [-3.9, 0.02, 14.52], [-1.95, 2.54, 14.52], [-1.95, 2.23, 16.47], [-1.95, 0.44, 16.47], [-3.9, 2.54, 16.47], [-3.9, 0.02, 18.42], [-1.95, 2.54, 18.42], [-1.95, 2.18, 20.32], [-1.96, 0.41, 20.36], [-3.88, 2.55, 20.36], [-4.02, 8.16, 22.36], [-1.96, 2.5, 22.35], [-2.09, 2.07, 24.19], [-2.13, 0.28, 24.36], [-3.82, 2.76, 24.42], [-3.89, 3.96, 6.8], [-1.95, 6.71, 6.79], [-1.94, 6.35, 8.64], [-1.95, 4.57, 8.65], [-3.9, 6.71, 8.67], [-3.89, 4.12, 10.67], [-1.95, 6.69, 10.64], [-1.95, 6.36, 12.58], [-1.95, 4.58, 12.58], [-3.9, 6.68, 12.58], [-3.9, 4.15, 14.52], [-1.95, 6.68, 14.52], [-1.95, 6.36, 16.47], [-1.95, 4.58, 16.47], [-3.9, 6.68, 16.47], [-3.9, 4.15, 18.42], [-1.95, 6.68, 18.42], [-1.89, 6.43, 20.34], [-1.98, 4.61, 20.39], [-3.92, 6.66, 20.44], [-3.76, 4.32, 22.13], [-1.96, 6.55, 22.34], [-1.76, 6.63, 24.16], [-1.83, 4.95, 24.92], [-3.94, 6.51, 24.4], [-11.68, 8.09, 6.8], [-9.74, 2.58, 6.79], [-9.73, 2.21, 8.64], [-9.74, 0.44, 8.65], [-0.0, 2.58, 8.67], [-11.68, 8.25, 10.67], [-9.74, 2.56, 10.64], [-9.74, 2.23, 12.58], [-9.74, 0.44, 12.58], [0.0, 2.54, 12.58], [0.0, 0.02, 14.52], [-9.74, 2.54, 14.52], [-9.74, 2.23, 16.47], [-9.74, 0.44, 16.47], [0.0, 2.54, 16.47], [0.0, 0.02, 18.42], [-9.74, 2.54, 18.42], [-9.69, 2.23, 20.36], [-9.76, 0.44, 20.37], [-0.02, 2.54, 20.37], [-11.32, 0.43, 22.44], [-9.85, 2.48, 22.31], [-9.43, 2.59, 24.43], [-9.82, 0.76, 24.38], [-0.34, 2.4, 24.73], [-11.68, 3.96, 6.8], [-9.74, 6.71, 6.79], [-9.73, 6.35, 8.64], [-9.74, 4.57, 8.65], [-0.0, 6.71, 8.67], [-11.68, 4.12, 10.67], [-9.74, 6.69, 10.64], [-9.74, 6.36, 12.58], [-9.74, 4.58, 12.58], [0.0, 6.68, 12.58], [0.0, 4.15, 14.52], [-9.74, 6.68, 14.52], [-9.74, 6.36, 16.47], [-9.74, 4.58, 16.47], [0.0, 6.68, 16.47], [0.0, 4.15, 18.42], [-9.74, 6.68, 18.42], [-9.74, 6.43, 20.34], [-9.76, 4.62, 20.47], [-0.0, 6.64, 20.36], [-11.62, 4.15, 22.15], [-9.76, 6.82, 22.31], [-9.82, 6.24, 24.1], [-9.88, 4.47, 23.95], [-11.6, 6.88, 24.4], [-2.87, 6.18, 36.41], [-1.9, 0.67, 36.14], [-0.92, 7.56, 33.92], [-3.84, 7.56, 34.0], [-2.87, 6.18, 31.5], [-1.89, 0.67, 31.5], [-0.96, 7.49, 28.99], [-3.84, 7.47, 29.07], [-3.27, 5.76, 26.53], [-2.19, 0.21, 26.66], [-8.71, 6.18, 36.41], [-7.74, 0.67, 36.14], [-6.76, 7.56, 33.92], [-9.69, 7.56, 34.0], [-8.71, 6.18, 31.5], [-7.74, 0.67, 31.5], [-6.76, 7.65, 29.24], [-9.74, 7.62, 29.09], [-8.5, 6.48, 26.76], [-7.79, 0.86, 27.03], [-4.81, 0.67, 36.41], [-3.85, 3.42, 36.14], [-2.87, 2.05, 33.92], [-5.79, 2.05, 34.0], [-4.82, 0.67, 31.5], [-3.84, 3.42, 31.5], [-2.82, 1.98, 28.93], [-5.78, 2.05, 29.02], [-4.94, 0.46, 26.51], [-4.07, 3.02, 26.66], [-10.66, 0.67, 36.41], [-9.69, 3.42, 36.14], [-8.71, 2.05, 33.92], [-11.63, 2.05, 34.0], [-10.66, 0.67, 31.5], [-9.69, 3.42, 31.5], [-8.79, 2.07, 29.12], [-11.66, 2.07, 29.0], [-11.01, 0.71, 26.26], [-9.6, 3.45, 26.84], [-6.76, 3.42, 36.41], [-5.79, 6.18, 36.14], [-4.82, 4.8, 33.92], [-7.74, 4.8, 34.0], [-6.76, 3.42, 31.5], [-5.79, 6.18, 31.5], [-4.81, 4.68, 29.18], [-7.72, 4.84, 29.14], [-6.87, 3.56, 26.52], [-5.89, 6.18, 27.08], [-0.92, 3.42, 36.41], [-11.64, 6.18, 36.14], [-10.66, 4.8, 33.92], [-1.9, 4.8, 34.0], [-0.92, 3.42, 31.5], [-11.63, 6.18, 31.5], [-10.63, 4.86, 29.12], [-1.89, 4.74, 29.03], [-0.63, 3.78, 26.44], [-11.27, 6.33, 26.71]], "relaxed_positions_A": [[-7.78, 8.09, 6.8], [-5.85, 2.58, 6.79], [-5.84, 2.21, 8.64], [-5.85, 0.44, 8.65], [-7.79, 2.58, 8.67], [-7.78, 8.25, 10.67], [-5.85, 2.56, 10.64], [-5.84, 2.23, 12.58], [-5.84, 0.44, 12.58], [-7.79, 2.54, 12.58], [-7.79, 0.02, 14.52], [-5.84, 2.54, 14.52], [-5.84, 2.23, 16.47], [-5.84, 0.44, 16.47], [-7.79, 2.54, 16.47], [-7.79, 0.02, 18.42], [-5.84, 2.54, 18.42], [-5.81, 2.2, 20.32], [-5.83, 0.42, 20.39], [-7.78, 2.55, 20.4], [-7.72, -0.02, 22.58], [-5.76, 2.53, 22.26], [-5.67, 2.32, 24.08], [-5.62, 0.52, 24.37], [-7.59, 2.51, 24.41], [-7.78, 3.96, 6.8], [-5.85, 6.71, 6.79], [-5.84, 6.35, 8.64], [-5.85, 4.57, 8.65], [-7.79, 6.71, 8.67], [-7.78, 4.12, 10.67], [-5.85, 6.69, 10.64], [-5.84, 6.36, 12.58], [-5.84, 4.58, 12.58], [-7.79, 6.68, 12.58], [-7.79, 4.15, 14.52], [-5.84, 6.68, 14.52], [-5.84, 6.36, 16.47], [-5.84, 4.58, 16.47], [-7.79, 6.68, 16.47], [-7.79, 4.15, 18.42], [-5.84, 6.68, 18.42], [-5.87, 6.41, 20.36], [-5.86, 4.6, 20.43], [-7.8, 6.68, 20.4], [-7.69, 4.25, 22.15], [-5.93, 6.67, 22.41], [-5.83, 6.2, 24.45], [-5.96, 4.41, 24.36], [-7.97, 6.6, 24.48], [-3.89, 8.09, 6.8], [-1.95, 2.58, 6.79], [-1.94, 2.21, 8.64], [-1.95, 0.44, 8.65], [-3.9, 2.58, 8.67], [-3.89, 8.25, 10.67], [-1.95, 2.56, 10.64], [-1.95, 2.23, 12.58], [-1.95, 0.44, 12.58], [-3.9, 2.54, 12.58], [-3.9, 0.02, 14.52], [-1.95, 2.54, 14.52], [-1.95, 2.23, 16.47], [-1.95, 0.44, 16.47], [-3.9, 2.54, 16.47], [-3.9, 0.02, 18.42], [-1.95, 2.54, 18.42], [-1.95, 2.19, 20.34], [-1.97, 0.42, 20.37], [-3.88, 2.56, 20.37], [-4.0, 8.16, 22.35], [-1.94, 2.5, 22.39], [-2.08, 2.08, 24.21], [-2.09, 0.28, 24.36], [-3.82, 2.75, 24.42], [-3.89, 3.96, 6.8], [-1.95, 6.71, 6.79], [-1.94, 6.35, 8.64], [-1.95, 4.57, 8.65], [-3.9, 6.71, 8.67], [-3.89, 4.12, 10.67], [-1.95, 6.69, 10.64], [-1.95, 6.36, 12.58], [-1.95, 4.58, 12.58], [-3.9, 6.68, 12.58], [-3.9, 4.15, 14.52], [-1.95, 6.68, 14.52], [-1.95, 6.36, 16.47], [-1.95, 4.58, 16.47], [-3.9, 6.68, 16.47], [-3.9, 4.15, 18.42], [-1.95, 6.68, 18.42], [-1.9, 6.41, 20.36], [-1.97, 4.59, 20.39], [-3.92, 6.65, 20.42], [-3.79, 4.31, 22.17], [-2.0, 6.56, 22.34], [-1.81, 6.6, 24.18], [-1.85, 4.91, 24.95], [-3.94, 6.44, 24.37], [-11.68, 8.09, 6.8], [-9.74, 2.58, 6.79], [-9.73, 2.21, 8.64], [-9.74, 0.44, 8.65], [-0.0, 2.58, 8.67], [-11.68, 8.25, 10.67], [-9.74, 2.56, 10.64], [-9.74, 2.23, 12.58], [-9.74, 0.44, 12.58], [0.0, 2.54, 12.58], [0.0, 0.02, 14.52], [-9.74, 2.54, 14.52], [-9.74, 2.23, 16.47], [-9.74, 0.44, 16.47], [0.0, 2.54, 16.47], [0.0, 0.02, 18.42], [-9.74, 2.54, 18.42], [-9.7, 2.22, 20.38], [-9.76, 0.43, 20.35], [-0.02, 2.55, 20.36], [-11.34, 0.37, 22.47], [-9.85, 2.43, 22.31], [-9.41, 2.57, 24.43], [-9.89, 0.77, 24.46], [-0.39, 2.39, 24.87], [-11.68, 3.96, 6.8], [-9.74, 6.71, 6.79], [-9.73, 6.35, 8.64], [-9.74, 4.57, 8.65], [-0.0, 6.71, 8.67], [-11.68, 4.12, 10.67], [-9.74, 6.69, 10.64], [-9.74, 6.36, 12.58], [-9.74, 4.58, 12.58], [0.0, 6.68, 12.58], [0.0, 4.15, 14.52], [-9.74, 6.68, 14.52], [-9.74, 6.36, 16.47], [-9.74, 4.58, 16.47], [0.0, 6.68, 16.47], [0.0, 4.15, 18.42], [-9.74, 6.68, 18.42], [-9.75, 6.44, 20.35], [-9.75, 4.62, 20.5], [0.0, 6.65, 20.38], [-11.63, 4.17, 22.13], [-9.73, 6.84, 22.34], [-9.82, 6.19, 24.13], [-9.87, 4.44, 23.91], [-11.63, 6.76, 24.3], [-2.85, 6.23, 36.32], [-1.88, 0.72, 36.05], [-0.91, 7.6, 33.83], [-3.83, 7.6, 33.91], [-2.85, 6.23, 31.41], [-1.88, 0.72, 31.41], [-0.96, 7.5, 28.93], [-3.83, 7.49, 29.05], [-3.3, 5.7, 26.5], [-2.26, 0.09, 26.6], [-8.69, 6.23, 36.32], [-7.73, 0.72, 36.05], [-6.75, 7.6, 33.83], [-9.67, 7.6, 33.91], [-8.7, 6.23, 31.41], [-7.72, 0.72, 31.41], [-6.75, 7.7, 29.19], [-9.75, 7.68, 29.03], [-8.48, 6.57, 26.73], [-7.78, 0.95, 27.0], [-4.8, 0.72, 36.32], [-3.83, 3.47, 36.05], [-2.86, 2.09, 33.83], [-5.78, 2.09, 33.91], [-4.8, 0.72, 31.41], [-3.83, 3.47, 31.41], [-2.78, 2.01, 28.86], [-5.76, 2.08, 29.01], [-4.96, 0.44, 26.52], [-4.11, 2.95, 26.6], [-10.64, 0.72, 36.32], [-9.68, 3.47, 36.05], [-8.7, 2.09, 33.83], [-11.62, 2.09, 33.91], [-10.65, 0.72, 31.41], [-9.67, 3.47, 31.41], [-8.77, 2.14, 29.06], [-11.64, 2.16, 29.0], [-10.95, 0.84, 26.4], [-9.56, 3.58, 26.82], [-6.75, 3.47, 36.32], [-5.78, 6.23, 36.05], [-4.8, 4.85, 33.83], [-7.72, 4.85, 33.91], [-6.75, 3.47, 31.41], [-5.78, 6.23, 31.41], [-4.81, 4.71, 29.13], [-7.72, 4.9, 29.11], [-6.85, 3.64, 26.48], [-5.89, 6.2, 27.08], [-0.9, 3.47, 36.32], [-11.62, 6.23, 36.05], [-10.65, 4.85, 33.83], [-1.88, 4.85, 33.91], [-0.91, 3.47, 31.41], [-11.62, 6.23, 31.41], [-10.61, 4.93, 29.07], [-1.88, 4.77, 29.02], [-0.59, 3.89, 26.45], [-11.26, 6.47, 26.57]], "largest_force_eV_per_A": 0.059}, "notes_on_the_results": {"warnings": ["The Fermi level has reached r²SCAN's own conduction band, whose carriers hold it back, so the barriers are less sure. The edges are read just behind the relaxed atoms.", "The crystals have begun to react or mix, and the values include that. These atoms have lost at least half of their shortest bonds to their own crystal, and are bonded to the other: 1 O of PbTiO₃ (from Ti to Ho)."]}, "run_times": ["structure search with the learned potential PET-MAD and D3 (210 atoms): 656 s on 16 vCPUs (AMD EPYC).", "r²SCAN+rVV10 potentials and edges of a bulk crystal in our DFT code (5 atoms): 4 s on 16 vCPUs (AMD EPYC).", "HSE06 band edges of a bulk crystal in our DFT code (5 atoms): 10 s on 16 vCPUs (AMD EPYC).", "r²SCAN+rVV10 relaxation of a slab in our DFT code, 5 runs (60 to 210 atoms): 60 to 749 s each on 16 vCPUs (AMD EPYC, Intel Xeon).", "r²SCAN+rVV10 single point of a slab in our DFT code, 2 runs (210 atoms): 370 to 381 s each on 60 vCPUs (AMD EPYC, Intel Xeon).", "r²SCAN+rVV10 single point of a slab in our DFT code, 3 runs (60 to 150 atoms): 170 to 301 s each on 16 vCPUs (AMD EPYC, Intel Xeon)."]}